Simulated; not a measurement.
{"title": "Diffusion of Ni through NbC, as an interstitial", "series": ["Guests in NbC, between the sites", "Ni in conducting carbides, between the sites"], "method": "Plane-wave PAW DFT in our DFT code, in a neutral periodic cell of the ideal crystal, of fixed size, at 0 K, with no zero-point energy or spin–orbit coupling. The learned potential PET-OMat-S 1.0 proposed starting structures, and gives none of the values. r²SCAN relaxed them with quicker settings: a 2×2×2 k-mesh, a smearing of 0.2 eV, coarser grids, larger cores for a host's late metals, and plane waves that fade out around 390 eV. r²SCAN's energies are single points at those structures, on a 5×5×5 mesh (interpolated from a coarser one) with that cutoff at 510 eV and a search for lower electronic and magnetic states, and are extrapolated from a smearing of 0.1 eV to none. PBEsol, RPBE and optB86b-vdW gave single points on the coarse mesh, with spin only where r²SCAN has moments and with those structures stretched to each one's own lattice, and take r²SCAN's correction for the mesh. HSE06 did likewise at r²SCAN's lattice, for r²SCAN's lowest form and highest saddle alone, though a hybrid on so coarse a mesh is unreliable in a conductor.", "search": "The potential found 5 forms and tried 48 paths between them. r²SCAN then made 9 relaxations, screened the saddles that could matter by single points, and made 1 climbing-image elastic band, from bent starts. No saddle's vibrations were calculated. The search lets the guest push out a host atom that stays near, but adds no other defect to the ideal crystal. This is diffusion through the perfect lattice, while in a real film grain boundaries are often much faster.", "definitions": "The migration barrier is the highest saddle of the lowest path found on which the guest can travel without end, over the defect's lowest form. The highest saddle over the guest's own element is the solution energy plus the barrier. The guest comes from face-centred cubic Ni, whose atoms' moments, in μB, are 0.7 in r²SCAN, 0.6 in PBEsol, 0.7 in RPBE and 0.6 in optB86b-vdW. The host's formation energy takes its carbon from diamond. A relaxation volume is by how much the defect would swell a free crystal, and directions are on the conventional cell's three axes.", "known_errors": "Interstitials' barriers in compounds haven't been checked against measurements. In tests, a final mesh 1.6 times as dense moved 9 barriers by 0.01 eV on average (0.4% of their size, and 0.03 eV at most), and 21 vacancies' formation energies by 0.03 eV on average (1.4% of their size, and 0.13 eV at most). Cells of twice the size moved 14 barriers by 0.09 eV on average (3.0% of their size, and 0.39 eV at most), and 12 vacancies' formation energies by 0.07 eV on average (2.3% of their size, and 0.29 eV at most). VASP in our DFT code's place moved 7 barriers by 0.01 eV on average (0.3% of their size, and 0.02 eV at most), and 4 vacancies' formation energies by 0.01 eV on average (0.3% of their size, and 0.02 eV at most). The search can miss a lower path or form. Of 53 routes that a test searched again, twice as hard and with other potentials, 4 ended with a saddle or a resting form over 0.1 eV lower, and 2 with one that much higher, by up to 23% of the barrier. ", "host": {"name": "NbC", "structure": "rock salt", "space_group": "Fm-3m (225)", "r²SCAN lattice constants, Å": [4.482, 4.482, 4.482], "r²SCAN bulk modulus, GPa": 311, "supercell": "128 sites, at least 12.68 Å from their images", "formation energy, eV per atom": {"r²SCAN": -0.69, "PBEsol": -0.63, "RPBE": -0.61, "optB86b-vdW": -0.65}, "r²SCAN mean Bader charges, e": {"Nb": 1.85, "C": -1.85}, "r²SCAN chemical potentials, in eV from the pure elements'": {"Nb-rich (where C vacancies cost nothing)": {"Nb": -1.32, "C": -0.06}, "C-rich": {"Nb": -1.38, "C": 0.0}}}, "values": {"migration barrier, eV": {"r²SCAN": 2.49, "PBEsol": 2.61, "RPBE": 2.42, "optB86b-vdW": 2.48, "HSE06": 2.55}, "solution energy, eV": {"r²SCAN": 3.72, "PBEsol": 3.83, "RPBE": 3.84, "optB86b-vdW": 3.86}, "highest saddle over the guest's own element, eV": {"r²SCAN": 6.21, "PBEsol": 6.44, "RPBE": 6.26, "optB86b-vdW": 6.34}, "directions": "That barrier is for travel in all three dimensions.", "agreement": "r²SCAN, PBEsol, RPBE and optB86b-vdW put the migration barrier from 2.42 to 2.61 eV, a spread of 8% of r²SCAN's value."}, "rates": {"about": "Each is log₁₀ of a rate in s⁻¹, as ν exp(−E/kT) with that functional's energy. ν is 6.3 THz, the frequency in a sine-shaped well of the limiting hop's r²SCAN height, length and mass. That leaves out the entropy and the number of equivalent hops, which can add two or more decades, and an error of 0.1 eV is 0.75 decades at 400 °C.", "one interstitial's passages over the highest saddle": {"100 °C": {"r²SCAN": -20.9, "PBEsol": -22.5, "RPBE": -19.9, "optB86b-vdW": -20.7}, "400 °C": {"r²SCAN": -5.9, "PBEsol": -6.7, "RPBE": -5.3, "optB86b-vdW": -5.8}, "800 °C": {"r²SCAN": 1.1, "PBEsol": 0.5, "RPBE": 1.4, "optB86b-vdW": 1.2}}}, "the lowest form, in r²SCAN": {"form": "The guest lies off the sites, 1.94 Å from the nearest.", "guest's nearest atoms' distances, Å": {"C": [1.95, 1.95, 1.95, 1.95], "Nb": [2.27, 2.28, 2.28, 2.28]}, "guest's Bader charge, e": 0.1, "guest's Bader volume, Å³": 8.1, "guest's moment, μB": 0.0, "relaxation volume, Å³": 14.2, "atoms around the guest (x y z from it, Å)": "C 1.13 1.13 -1.12; C -1.12 1.13 1.13; C 1.13 -1.12 1.13; C -1.12 -1.13 -1.12; Nb 1.31 1.31 1.31; Nb -1.31 1.32 -1.31; Nb -1.31 -1.31 1.32; Nb 1.32 -1.31 -1.31"}, "the highest saddle, in r²SCAN": {"on a hop in which": "the guest moves 2.25 Å", "guest's nearest atoms' distances, Å": {"C": [1.82, 1.82], "Nb": [2.13, 2.13]}, "guest's Bader charge, e": -0.08, "guest's Bader volume, Å³": 9.3, "guest's moment, μB": 0.0, "relaxation volume, Å³": 16.6, "atoms around the guest (x y z from it, Å)": "C -1.29 0.00 1.28; C 1.28 0.00 -1.29; Nb 1.51 0.00 1.51; Nb -1.51 0.00 -1.51; Nb -1.13 2.19 1.12; Nb -1.13 -2.19 1.12; Nb 1.12 2.19 -1.13; Nb 1.12 -2.19 -1.13; C 1.16 2.22 1.16; C -1.17 -2.22 -1.17; C 1.16 -2.23 1.16; C -1.16 2.23 -1.16"}, "path": {"about": "Energies here are r²SCAN's with the quicker settings, over form A, which is the lowest with the final ones. These hops can be repeated without end, and each round advances the guest by 2.24 Å along [1 0 0] on average.", "forms": {"A": {"energy, eV": 0.0, "form": "The guest lies off the sites, 1.94 Å from the nearest."}}, "hops": [{"from": "A", "to": "A", "in which": "the guest moves 2.25 Å", "top, eV": 2.44}]}, "notes_on_the_results": {"doubts": ["In PBEsol and RPBE, unlike r²SCAN, this ideal crystal would gain by forming vacancies or its elements at any chemical potentials, so they have no values at the limits. In PBEsol that may come only from a slight distortion of the perfect supercell."]}, "run_times": ["r²SCAN relaxation of the perfect supercell, in our DFT code (128 atoms): 99 s on 16 vCPUs (AMD EPYC).", "r²SCAN single points at the full cutoff, on the fine mesh with a search for lower electronic states, and on the coarse mesh, in our DFT code, 3 runs (128 to 129 atoms): 698 to 1,430 s each on 16 vCPUs (AMD EPYC, Intel Xeon).", "single points in PBEsol, RPBE, optB86b-vdW, in our DFT code, 2 runs (128 to 129 atoms): 147 to 1,059 s each on 8 vCPUs (AMD EPYC, Intel Xeon).", "relaxations of a reference crystal or molecule in each functional, in our DFT code, 8 runs (1 to 8 atoms): 5 to 32 s each on 8 vCPUs (AMD EPYC, Intel Xeon).", "a search for forms and paths with the learned potential PET-OMat-S 1.0, which only proposes structures (129 atoms): 717 s on 8 vCPUs (AMD EPYC).", "a stretch of the search for the lowest path, which is many r²SCAN relaxations and elastic bands, in our DFT code (129 atoms): 1,738 s on 16 vCPUs (AMD EPYC).", "single points in HSE06, in our DFT code (129 atoms): 55 s on one H100."]}